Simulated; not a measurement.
{"series": "Pairs of a vacancy of O with a defect on a site of O in monoclinic ZrO2, at the charge -1", "what_changes": "the partner", "about": "These values are gathered from the members' own records, and the series may have further members that aren't given here. A pair of members is compared in the methods that have both. The methods disagree on it if two put it in opposite orders, each by more than any stated margin, and it's otherwise too close to tell if one is within that margin. Signs are counted likewise. A percentage is null where the mean size is within the margin. Agreement between methods doesn't show that they're right.", "quantities": [{"quantity": "the relaxation volume with the Fermi level tied to the valence band's edge, in Å³", "methods_and_checks": ["Plane-wave PAW DFT, from supercells' stresses, with each method on its own lattice. Against measurements, and as a share of their mean size, HSE06 missed the volumes of 12 dopants in Si, Ge, GaAs and diamond by 20% on average, the pressure shifts of 16 levels in Si, Ge, GaAs and InP by 19%, and the traceless dipoles of 6 defects in Si and diamond by 26%, with every clear sign right. Most of those levels' shifts are largely the band's own. No other host was checked, and so no oxide or nitride."], "members": [{"member": "C on a site of O", "HSE06": 4.4, "DD-r²SCAN": 7.2, "r²SCAN": 7.2}, {"member": "F on a site of O", "HSE06": 1.2, "DD-r²SCAN": 2.2, "r²SCAN": 2.0}, {"member": "N on a site of O", "HSE06": 1.0, "DD-r²SCAN": 2.2, "r²SCAN": 2.0}, {"member": "a vacancy of O", "HSE06": -1.3, "DD-r²SCAN": -0.2, "r²SCAN": -0.4}], "agreement": {"margin": 0.7, "all methods": {"on_each_member's_sign": {"agree": 3, "disagree": 0, "too_close_to_tell": 1}, "on_each_pair's_order": {"agree": 5, "disagree": 0, "too_close_to_tell": 1}}, "DD-r²SCAN against HSE06": {"on_each_member's_sign": {"agree": 3, "disagree": 0, "too_close_to_tell": 1}, "on_each_pair's_order": {"agree": 5, "disagree": 0, "too_close_to_tell": 1}, "mean_difference": 1.53, "mean_absolute_difference_as_percent_of_the_mean_size": 77.2, "mean_absolute_difference_in_changes_between_members_as_percent_of_their_mean_size": 31.8}, "r²SCAN against HSE06": {"on_each_member's_sign": {"agree": 3, "disagree": 0, "too_close_to_tell": 1}, "on_each_pair's_order": {"agree": 5, "disagree": 0, "too_close_to_tell": 1}, "mean_difference": 1.38, "mean_absolute_difference_as_percent_of_the_mean_size": 69.6, "mean_absolute_difference_in_changes_between_members_as_percent_of_their_mean_size": 35.3}}}]}